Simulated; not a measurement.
{"subject": "Segregation of Al to the Σ11 (332)[1-10] symmetric tilt boundary of Mo (bcc)", "series": ["Guests at the Σ11 (332)[1-10] symmetric tilt boundary of Mo (bcc), in which the guest changes", "Al at the grain boundaries of Mo (bcc), in which the boundary changes", "Al at the Σ11 (332)[1-10] symmetric tilt boundary of bcc metals, in which the host changes"], "method": "Plane-wave PAW r²SCAN, at a cutoff of 450 eV, with no spin–orbit coupling, zero-point energy or entropy. The periodic cell has 152 sites and one guest for every 0.93 nm² of the boundary, 10.3 Å from its images. Its size is fixed, and its second boundary, whose atoms are held, is 13.0 Å away. The learned potential PET-MAD proposed forms at the boundary from 21 starts. r²SCAN relaxed 6 of those forms, mostly the likeliest to be lowest. The perfect crystal, in a cell of 128 sites, was searched likewise. The starts had the guest both on sites and in holes, and an atom that it replaces goes to the perfect crystal. A guest beside a vacancy wasn't tried, and a large one may lie lower there. Relaxations ran to 0.015 eV/Å, looser than the program's default, on 4 k-points with a Gaussian smearing of 0.25 eV. Each energy is a single point on 24 k-points, at a smearing of 0.15 eV, with a search for lower electronic states, extrapolated to no smearing. In those the program solves a few k-points and interpolates to the rest, which isn't its default, and the search's trials take a coarser mesh. The other cells' meshes are about as dense. The other methods are such single points on r²SCAN's lowest structures, scaled to their own volume of Mo: PBEsol (300 eV, lengths × 0.9932) and RPBE (300 eV, lengths × 1.008). Neighbours are an element's atoms up to 1.25 times as far as its nearest. A segregation energy is a form's energy less that of the guest's lowest form in the perfect crystal, so a negative one means that the boundary binds it. Whether the guest would dissolve or precipitate isn't tested.", "known_errors": "In our tests on 14 cases in metals, twice the area moved the lowest segregation energy by 0.04 eV on average (6% of the mean size, and at most 0.20 eV), and the change in the work of separation by 0.05 eV on average (5% of the mean size, and at most 0.39 eV). Harder searches on other potentials found a form over 0.05 eV lower, in the bulk or at the boundary, in none of 40 random cases, and on the faces in 1 of 40.", "lab_check": "This sort missed its lab check, of segregation energies in metals. Differences between guests' enthalpies in one metal were off by 0.43 eV, or 139% of their measured size. The median of three of our higher-energy boundaries stood for a polycrystal. Ours is the lowest site's energy at 0 K, while a measurement is made hot, and averages over many sites.", "clean_boundary": {"method": "r²SCAN", "crystal": "bcc", "sigma": 11, "disorientation_deg": 50.48, "energy_J_m2": 1.934, "excess_volume_A": 0.22, "work_of_separation_J_m2": 4.58, "roomiest_hole_radius_A": 2.0, "roomiest_hole_radius_in_the_bulk_A": 1.76, "repeat_in_coincidence_cells": 1, "found_by": "A search of 5,443 trials on interatomic potentials, ranked by the learned PET-MAD, varied the grains' slide, the boundary's number of atoms and its repeat, at the crystal's composition. r²SCAN relaxed the lowest candidates, and this is the lowest of those that ended soundly, or the simplest that ties with it. Another form lies within 3% of its energy."}, "in_the_perfect_crystal": [{"form": "in place of Mo", "r²SCAN": {"site_without_the_guest": {"neighbours": "14 Mo at a mean 2.91 Å", "Voronoi_volume_A3": 15.6}, "guest_to_neighbours_A": {"Mo": [2.76, 2.76, 2.76, 2.76, 2.76, 2.76, 2.76, 2.76, 3.11, 3.11, 3.11, 3.11, 3.11, 3.11]}, "guest_Voronoi_volume_A3": 15.9, "largest_move_of_the_host_A": 0.04, "guest_Bader_charge_e": 1.03}}], "at_the_boundary": [{"form": "in place of Mo, 0.7 Å from the plane", "such_places_per_nm2": 8.59, "r²SCAN": {"site_without_the_guest": {"neighbours": "12 Mo at a mean 2.84 Å", "Voronoi_volume_A3": 15.6}, "guest_to_neighbours_A": {"Mo": [2.55, 2.59, 2.66, 2.73, 2.73, 2.82, 2.93, 2.93, 2.95, 2.95, 2.95, 3.14]}, "guest_Voronoi_volume_A3": 15.6, "largest_move_of_the_host_A": 0.08, "guest_Bader_charge_e": 1.03, "segregation_energy_eV": -0.19}}, {"form": "in place of Mo, 2.5 Å from the plane", "such_places_per_nm2": 8.59, "r²SCAN": {"site_without_the_guest": {"neighbours": "13 Mo at a mean 2.91 Å", "Voronoi_volume_A3": 16.5}, "guest_to_neighbours_A": {"Mo": [2.75, 2.76, 2.78, 2.78, 2.82, 2.86, 2.87, 2.87, 2.94, 3.16, 3.19, 3.23, 3.23, 3.35]}, "guest_Voronoi_volume_A3": 17.1, "largest_move_of_the_host_A": 0.5, "guest_Bader_charge_e": 0.94, "segregation_energy_eV": -0.05}}, {"form": "in place of Mo, 1.9 Å from the plane", "such_places_per_nm2": 8.59, "r²SCAN": {"site_without_the_guest": {"neighbours": "12 Mo at a mean 2.83 Å", "Voronoi_volume_A3": 15.5}, "guest_to_neighbours_A": {"Mo": [2.55, 2.61, 2.62, 2.75, 2.75, 2.8, 2.91, 2.91, 2.95, 2.98, 2.99, 3.19]}, "guest_Voronoi_volume_A3": 15.7, "largest_move_of_the_host_A": 0.53, "guest_Bader_charge_e": 1.03, "segregation_energy_eV": -0.01}}, {"form": "in place of Mo, 1.0 Å from the plane (the roomiest site)", "such_places_per_nm2": 8.59, "r²SCAN": {"site_without_the_guest": {"neighbours": "13 Mo at a mean 2.99 Å", "Voronoi_volume_A3": 17.8}, "guest_to_neighbours_A": {"Mo": [2.74, 2.74, 2.77, 2.77, 2.87, 2.88, 2.89, 2.9, 3.04, 3.11, 3.14, 3.29, 3.29, 3.36]}, "guest_Voronoi_volume_A3": 17.4, "largest_move_of_the_host_A": 0.54, "guest_Bader_charge_e": 0.9, "segregation_energy_eV": 0.04}}, {"form": "in place of Mo, 3.8 Å from the plane", "such_places_per_nm2": 8.59, "r²SCAN": {"site_without_the_guest": {"neighbours": "14 Mo at a mean 2.91 Å", "Voronoi_volume_A3": 15.8}, "guest_to_neighbours_A": {"Mo": [2.74, 2.74, 2.75, 2.77, 2.77, 2.78, 2.81, 2.89, 2.97, 2.97, 3.1, 3.14, 3.14, 3.15]}, "guest_Voronoi_volume_A3": 16.0, "largest_move_of_the_host_A": 0.09, "guest_Bader_charge_e": 1.01, "segregation_energy_eV": 0.07}}, {"form": "in place of Mo, 3.1 Å from the plane (the tightest site)", "such_places_per_nm2": 8.59, "r²SCAN": {"site_without_the_guest": {"neighbours": "12 Mo at a mean 2.85 Å", "Voronoi_volume_A3": 15.3}, "guest_to_neighbours_A": {"Mo": [2.65, 2.7, 2.74, 2.75, 2.75, 2.75, 2.77, 2.78, 3.05, 3.05, 3.07, 3.1, 3.22, 3.23]}, "guest_Voronoi_volume_A3": 15.6, "largest_move_of_the_host_A": 0.09, "guest_Bader_charge_e": 1.12, "segregation_energy_eV": 0.31}}], "lowest_form": {"segregation_energy_eV": {"r²SCAN": -0.19, "PBEsol": -0.07, "RPBE": -0.12}, "agreement": "The methods agree on the sign. In r²SCAN, PBEsol and RPBE the boundary binds the guest. They span 0.12 eV, or 63% of the largest."}, "cohesion": {"method": "The cell is parted at the weakest cut that was found for the clean boundary (others may be as weak) by 13 Å of vacuum, with a dipole correction, and relaxed. The change in the work of separation is the guest's energy on the faces less that in its lowest form at the boundary (Rice and Wang's measure), so a positive one strengthens it and a negative one embrittles it. This is ideal brittle parting, with no plasticity, and it matters only as far as the guest gathers there. r²SCAN relaxed 3 of the potential's forms on the faces. Some places that would also draw an added Mo atom out of the perfect crystal aren't counted for an added guest.", "lab_check": "This sort passed its lab check, of the sign of a guest's effect on cohesion in metals. Most of those measurements are loose, and the size of the change is unchecked.", "with_the_guest_in_its_lowest_form_on_or_just_under_either_face": {"form": "in place of Mo, in the outermost plane of a face", "r²SCAN": {"site_without_the_guest": {"neighbours": "7 Mo at a mean 2.78 Å"}, "guest_to_neighbours_A": {"Mo": [2.63, 2.74, 2.76, 2.76, 2.94, 2.95, 3.01]}, "largest_move_of_the_host_A": 0.09, "guest_Bader_charge_e": 0.51, "change_in_work_function_eV": 0.1, "segregation_energy_eV": -0.86}, "change_in_work_of_separation_eV_per_guest": {"r²SCAN": -0.67, "PBEsol": -0.85, "RPBE": -0.66}, "at_this_coverage": {"r²SCAN": {"J_m2": -0.12, "percent_of_the_clean_work": -2.5}}, "agreement": "The methods agree on the sign. In r²SCAN, PBEsol and RPBE it lowers the work of separation of the boundary. They span 0.19 eV, or 22% of the largest."}, "with_the_guest_left_where_that_cut_finds_it": "the same form"}, "structure": {"about": "The lowest form at the boundary, relaxed in r²SCAN, in Å, from the guest outwards. The boundary is normal to z.", "cell": [[8.912, 5.225, 0.0], [-8.912, 5.225, 0.0], [0.0, 0.0, 25.967]], "atoms": "Al 0.00 0.00 0.00; Mo 0.00 0.33 2.53; Mo 0.00 0.56 -2.53; Mo 0.00 -2.35 -1.25; Mo 2.28 1.47 -0.28; Mo -2.28 1.47 -0.28; Mo 0.00 -2.51 1.28; Mo -2.19 -0.85 -1.75; Mo 2.19 -0.85 -1.75; Mo -0.01 2.65 1.29; Mo 2.22 -1.09 1.60; Mo -2.22 -1.09 1.60; Mo 0.00 2.90 -1.21; Mo 2.23 1.76 3.09; Mo -2.24 1.75 3.09; Mo 0.00 -1.82 -3.86; Mo 0.00 -2.02 3.80; Mo 2.23 1.98 -3.13; Mo -2.23 1.98 -3.13; Mo 2.23 -3.75 -0.30; Mo -2.23 -3.75 -0.31; Mo 4.47 0.07 0.00; Mo -4.48 0.07 0.00; Mo 0.00 3.20 3.79; Mo 2.23 -0.62 4.43; Mo -2.23 -0.61 4.43; Mo 2.23 -0.39 -4.49; Mo -2.23 -0.40 -4.49; Mo 2.23 -3.25 -3.14; Mo -2.24 -3.25 -3.14; Mo 4.46 0.34 2.51; Mo 0.00 3.40 -3.84; Mo -4.46 0.33 2.51; Mo 4.46 0.56 -2.50; Mo -4.46 0.56 -2.50; Mo 2.22 -3.47 3.10; Mo -2.23 -3.47 3.10; Mo 4.45 -2.31 -1.23; Mo -4.45 -2.31 -1.23; Mo 0.00 -5.17 0.00; Mo 0.00 0.83 5.14; Mo 4.43 -2.52 1.30; Mo -4.44 -2.52 1.30; Mo 0.00 1.04 -5.17; Mo 0.00 -4.68 -2.50; Mo 0.00 -4.90 2.50; Mo 4.44 -1.82 -3.83; Mo -4.45 -1.82 -3.83; Mo 4.45 -2.02 3.79; Mo -4.45 -2.02 3.79; Mo 2.22 2.24 5.79; Mo -2.23 2.24 5.79; Mo -0.01 -1.34 -6.51; Mo 0.00 -1.56 6.47; Mo 0.00 -4.19 -5.17; Mo 2.23 2.46 -5.84; Mo -2.23 2.46 -5.84; Mo 0.00 -4.41 5.13; Mo 2.23 -2.76 -5.84; Mo -2.23 -2.76 -5.84; Mo 4.45 0.82 5.14; Mo -4.46 0.82 5.14; Mo 2.22 -2.98 5.79; Mo -2.23 -2.98 5.79; Mo 4.45 1.04 -5.17; Mo -4.46 1.04 -5.17; Mo 6.69 -1.13 1.62; Mo 6.68 -0.88 -1.81; Mo -6.69 -1.13 1.62; Mo -6.68 -0.88 -1.81; Mo 0.00 3.67 6.46; Mo 2.22 -0.13 7.14; Mo -2.23 -0.13 7.14; Mo 2.22 0.10 -7.19; Mo -2.23 0.10 -7.19; Mo -0.01 3.89 -6.51; Mo -0.01 1.29 7.81; Mo -0.01 1.52 -7.85; Mo 4.45 -1.33 -6.51; Mo -4.46 -1.33 -6.51; Mo 4.45 -1.56 6.47; Mo -4.46 -1.56 6.47; Mo 6.68 -0.61 4.43; Mo -6.69 -0.61 4.43; Mo 6.68 -0.39 -4.49; Mo -6.69 -0.39 -4.49; Mo -0.01 -3.71 -7.84; Mo 0.00 -3.93 7.81; Mo 4.45 1.29 7.81; Mo -4.46 1.29 7.81; Mo 2.22 -2.27 -8.55; Mo -2.23 -2.27 -8.55; Mo 2.22 -2.50 8.49; Mo -2.23 -2.50 8.49; Mo 4.45 1.52 -7.84; Mo -4.46 1.52 -7.84; Mo 2.22 2.72 8.49; Mo -2.23 2.72 8.49; Mo -0.01 -1.08 9.14; Mo -0.01 -0.86 -9.18; Mo 2.22 2.95 -8.55; Mo -2.23 2.95 -8.55; Mo 6.68 -0.13 7.14; Mo -6.69 -0.13 7.14; Mo 6.68 0.10 -7.19; Mo -6.69 0.10 -7.19; Mo -0.01 4.14 9.14; Mo 2.22 0.35 9.85; Mo -2.23 0.35 9.85; Mo 2.22 0.58 -9.89; Mo -2.24 0.58 -9.89; Mo -0.01 4.36 -9.19; Mo 4.45 -1.08 9.14; Mo -4.46 -1.08 9.14; Mo 4.45 -0.86 -9.18; Mo -4.46 -0.86 -9.18; Mo -0.01 1.76 10.48; Mo -0.01 2.02 -10.47; Mo -0.01 -3.21 -10.47; Mo -0.01 -3.47 10.48; Mo 4.45 1.76 10.48; Mo -4.46 1.76 10.48; Mo 4.45 2.02 -10.47; Mo -4.46 2.02 -10.47; Mo 2.22 -2.02 11.18; Mo -2.23 -2.02 11.18; Mo -0.01 -0.35 -11.68; Mo 2.22 -1.76 -11.37; Mo -2.23 -1.76 -11.37; Mo -0.01 -0.60 11.76; Mo 2.22 3.20 11.18; Mo -2.23 3.20 11.18; Mo 6.68 0.35 9.85; Mo -6.69 0.35 9.85; Mo 6.68 0.58 -9.88; Mo -6.69 0.58 -9.88; Mo 2.22 3.47 -11.37; Mo -2.23 3.47 -11.37; Mo 4.45 -0.35 -11.68; Mo -4.46 -0.35 -11.68; Mo 4.45 -0.60 11.76; Mo -4.46 -0.60 11.76; Mo -0.01 4.63 11.76; Mo -0.01 4.88 -11.68; Mo 2.22 0.86 12.67; Mo -2.23 0.86 12.67; Mo -0.01 2.27 12.98; Mo -0.01 -2.96 12.98; Mo 4.45 2.27 12.98; Mo -4.46 2.27 12.98; Mo 6.68 0.86 12.67; Mo -6.69 0.86 12.67"}, "run_times": ["relaxations with the learned potential PET-MAD, which propose the guest's sites, 3 runs (128 to 152 atoms): 93 to 156 s each on 16 vCPUs (AMD EPYC).", "r²SCAN relaxation, 15 runs (128 to 152 atoms): 158 to 1,057 s each on 8 vCPUs (AMD EPYC, Intel Xeon).", "r²SCAN single point, with a search for lower electronic states, in the DFT code, 2 runs (128 to 152 atoms): 340 to 1,422 s each on 16 vCPUs (AMD EPYC).", "r²SCAN single point, with a search for lower electronic states, in the DFT code, 9 runs (128 to 152 atoms): 37 to 71 s each on one H200.", "PBEsol stresses of the perfect crystal, for its lattice, in the DFT code (1 atoms): 5 s on 16 vCPUs (AMD EPYC).", "PBEsol single point, with a search for lower electronic states, in the DFT code, 2 runs (128 atoms): 144 to 150 s each on 16 vCPUs (AMD EPYC).", "RPBE stresses of the perfect crystal, for its lattice, in the DFT code (1 atoms): 4 s on 16 vCPUs (AMD EPYC).", "RPBE single point, with a search for lower electronic states, in the DFT code, 2 runs (128 atoms): 100 to 115 s each on 16 vCPUs (AMD EPYC).", "PBEsol single point, with a search for lower electronic states, in the DFT code, 4 runs (152 atoms): 20 to 30 s each on one H200.", "RPBE single point, with a search for lower electronic states, in the DFT code, 4 runs (152 atoms): 21 to 28 s each on one H200.", "r²SCAN relaxation, 2 runs (152 atoms): 14 to 21 s each on one H200.", "r²SCAN relaxation, 3 runs (152 atoms): 264 to 573 s each on 16 vCPUs (AMD EPYC, Intel Xeon)."]}